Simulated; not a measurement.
{"formula": "Ba8As5S", "space_group": "I-4", "property": "relaxed structure and formation energy", "method": {"name": "r²SCAN+rVV10", "program": "dft"}, "notes": ["A learned potential took the relaxation's first steps, and DFT finished it. No distortion of lower symmetry was looked for, except any that an order of spins or orbitals brings, so the crystal may be unstable against one.", "The hull is built from a list of measured and predicted phases of these elements, in the same method. Most of those were relaxed by a learned potential and then loosely by DFT, which in a few left the potential's cell as it was.", "The states at the Fermi level are averaged over about 0.1 eV.", "A label such as Ba1 counts that element's sites, in the structure's order.", "The formation energy is relative to bcc Ba, grey As and orthorhombic S₈.", "Our list of phases has no other structure of this formula, so none was compared."], "structure": {"cell": {"a": 9.864, "c": 9.862}, "sites": [["Ba", "8g", 0.0694, 0.1835, 0.3041], ["Ba", "8g", 0.07, 0.32, 0.9434], ["As", "2a", 0, 0, 0], ["As", "8g", 0.1261, 0.249, 0.6242], ["S", "2c", 0, 0.5, 0.25]], "relaxed_in": "r²SCAN+rVV10", "before_relaxation": {"source": "a guess, made by putting other elements into another crystal's structure, and relaxing or resizing it with learned potentials", "space_group": "I-4", "cell": {"a": 9.908, "c": 9.954}, "sites": [["Ba", "8g", 0.066, 0.1852, 0.3068], ["Ba", "8g", 0.0688, 0.3155, 0.9378], ["As", "2a", 0, 0, 0], ["As", "8g", 0.1268, 0.2492, 0.6227], ["S", "2c", 0, 0.5, 0.25]]}}, "values": {"formation_energy_eV_per_atom": -1.508, "energy_above_hull_meV_per_atom": 21, "cohesive_energy_eV_per_atom": 4.09, "band_gap_eV": 0.0, "states_at_fermi_level_per_eV_per_atom": 0.79, "unenhanced_sommerfeld_coefficient_mJ_per_K2_per_mol_of_atoms": 1.87, "density_g_per_cm3": 5.21, "volume_Å3_per_atom": 34.27, "magnetic_order": "none", "dimensions_of_bonding": 3, "is_polar": false, "nearest_neighbours_Å": {"Ba–S": 3.24, "Ba–As": 3.27}, "neighbours": {"Ba1": "1 S at 3.24 Å and 5 As at 3.27 to 3.60 Å [BaSAs₅ octahedron, uneven bonds, angles 80 to 108°]", "Ba2": "5 As at 3.27 to 3.57 Å and 1 S at 3.57 Å [BaAs₅S octahedron, angles 80 to 108°]", "As1": "8 Ba (4 at 3.28 and 4 at 3.57 Å)", "As2": "8 Ba at 3.27 to 3.60 Å", "S": "8 Ba (4 at 3.24 and 4 at 3.57 Å)"}, "shortest_distances_of_other_pairs_Å": {"Ba–Ba": 3.8}, "lowest_mixture_of_other_formulas": [{"formula": "Ba4As2S", "space_group": "I-42d", "share_of_atoms": 0.5, "formation_energy_eV_per_atom": -1.691, "structure_is_by_analogy": true}, {"formula": "Ba5As4", "space_group": "Cmce", "share_of_atoms": 0.321, "formation_energy_eV_per_atom": -1.375, "structure_is_by_analogy": true}, {"formula": "Ba3As2", "space_group": "I-42d", "share_of_atoms": 0.179, "formation_energy_eV_per_atom": -1.353, "structure_is_by_analogy": true}], "energy_above_that_mixture_meV_per_atom": 21}, "notes_on_the_results": {"notes": ["Through its 5 As and 1 S, each Ba shares faces with 5 Ba, edges with 6 Ba, and corners with 15 Ba (Ba–S/As–Ba 131 to 161°).", "The relaxed crystal is itself among the listed phases, one built by analogy with a form of Ca₈As₅S.", "No moments survive from a start with parallel spins. The first, coarse run had moments, which died in the relaxation.", "Its Fermi level lies about 0.2 eV below a gap of about 1.4 eV, with 1 hole between them for every 14 atoms."], "on_the_method": {"known_error": "On compounds with a large volume per atom in our tests, it missed measured formation enthalpies by 0.06 eV per atom and volumes by 1.7% on average. Its competing phases and elements may have used any of our builds. Put on one zero, their energies agreed within 0.13 meV per atom in nine of ten, but about one magnetic run in fifty ended in another state."}}, "run_times": {"relaxation_and_ground_state": ["The learned potential PET-MAD, first guess at the structure, which DFT may not use (14 atoms): 17 s on 4 vCPUs (AMD EPYC).", "r²SCAN+rVV10 single point, 2 runs (14 atoms): 16 s (4×4×4 k-mesh, light settings) and 22 s (3×3×3 k-mesh, spin-polarised) on 4 vCPUs (AMD EPYC).", "r²SCAN+rVV10 single point, 2 runs (14 atoms): 10 s (4×4×4 k-mesh, spin-polarised, light settings) and 16 s (192 k-points) on 16 vCPUs (AMD EPYC).", "r²SCAN+rVV10 relaxation, 2 runs (14 atoms, 96 k-points, spin-polarised, 5 steps): 38 to 53 s each on 16 vCPUs (AMD EPYC).", "r²SCAN+rVV10 single point with band energies (14 atoms, 96 k-points, bands at 89 k-points): 28 s on 16 vCPUs (AMD EPYC).", "Together these used 42 vCPU-minutes."]}}